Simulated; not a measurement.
{"reaction": "NbF5 + SiCl3 → NbF4 + SiCl3F", "what": "Abstraction in the gas: SiCl3 takes F from Nb.", "about": "One reaction of two uncharged molecules in the gas. The first is a precursor for atomic layer or chemical vapour deposition, a fragment of one or the product of its earlier exchanges, and the other a co-reactant, etchant, by-product or radical that it may meet. Such reactions run where doses overlap, and are only analogues of those on a surface. The reaction was listed by rule, so the same pair may react faster in another way, and its molecules may never have been made. Each is taken as a monomer, though some, such as BH3 and many of Al's, dimerise. Formulas show which atoms are joined, and no multiple bonds.", "method": {"program": "PySCF 2.15.1, in Gaussian basis sets with density fitting. Elements beyond Kr have scalar-relativistic core potentials, and lighter ones no relativity.", "search": "The learned potential OrbMol-v2 searched each molecule's shapes, conformers and spins. It sought the path from random guesses with the bonds half made, and by drawing the free molecules together, and followed each saddle down on both sides. Isomers of one complex are taken to interconvert freely.", "structures": "The lowest few forms of each molecule and the lowest path's saddles were relaxed in ωB97X-D3(BJ), in def2-TZVP with def2-SVP on C and H. So were that path's intermediates, and the reactants' complex and the deepest one where the potential binds them by over 34 kJ/mol, in one whole spin. That functional also gave the harmonic vibrations (by finite differences), the dipoles, the Mayer bond orders and the Hirshfeld charges, whose free atoms are spherical, spin-restricted Hartree–Fock ones.", "energies": "Single points on those structures in def2-TZVPD, with no counterpoise correction. ωB97M-V is the main method, and each molecule has the spin that is lowest in it. Open shells are unrestricted, and so is a singlet saddle, pair's complex or molecule with a partly filled d shell, where ωB97X-D3(BJ) finds that lower. Those states were tested for stability only in that functional, from which the others start. The d⁰ molecules of Cr, Ru and Os were tested too, unless a doubt says otherwise, but are taken as open shells only where all four functionals prefer that by 8 kJ/mol or more, since exact exchange favours it. Other singlet molecules are restricted and untested. r²SCAN has no exact exchange, and usually puts barriers too low. Spin–orbit coupling is left out, but for the levels of free O, OH and halogen atoms, which are from separate first-order PBE0 runs in our DFT code.", "CCSD(T)": "On restricted Hartree–Fock orbitals with a frozen core, in def2-TZVPP, plus MP2's change on going to def2-QZVPP. It isn't extrapolated to a complete basis. Transition metals' outer s and p shells, and the d shells of Ga to Br and In to I, are correlated in these valence bases with no counterpoise correction, which overbinds their saddles and complexes (by up to 26 kJ/mol, or 39%, in a few tests in MP2).", "thermal_terms": "Ideal gases at 1 bar, of rigid rotors with unscaled harmonic vibrations, each in one conformer. The entropy of modes under about 100 cm⁻¹ is damped by Grimme's formula. All the methods share these terms.", "rates": "Transition-state theory from the free reactants over each saddle, with Eckart's tunnelling. That is in series with their meeting, as hard spheres 5 Å across, and with the products' parting, by detailed balance with such a meeting (or for a single product, with its falling apart at kT/h). They're forward rates, in the limit of high pressure, with any complex in a steady state. An error of 10 kJ/mol changes one eightfold at 300 °C. The shared entropies' error can be tenfold too, and isn't in the spread."}, "known_errors": ["Against measurements on small molecules, ωB97M-V missed three of our five marks. Its reaction enthalpies are off by 7 kJ/mol on average (8%) in 27 cases with no transition metal, which passed, and by 20 (24%) in 14 with one, which missed. Its 16 rates of abstraction are off threefold on average, which passed. Its 12 other rates are off twentyfold, and their changes between like cases by 106%, which missed. The worst are its only two of transition metals: Ti(NMe2)4 with NH3 is ten million times too slow, for no known reason, and Fe(CO)4 with H2, which changes spin, 20,000 times too fast. Its 20 activation energies are off by 7 kJ/mol (42%), which missed. In that order CCSD(T), which lacks that Ti case, is off by 6%, 16%, elevenfold, eightfold and 21%. Four more cases have no calculated rate. Nearly all the rates are of silanes and germanes, and none is of Mo, W, Ru, Rh or Ir, nor of an exchange between centres, a silylation, an addition to an oxo or a transfer of O.", "In 47 random cases with a rate, most of them small, a separate search from other random starts gave one over ten times higher in 1 (2%), by 300,000 times, and over ten times lower in 2.", "DFT refines only the potential's lowest saddle for a stage, unless that fails. "], "molecules": {"NbF5": {"spin": "singlet", "reacting_bonds": ["Nb–F 1.87 Å, order 0.93"], "charges_e": ["Nb +1.16"], "dipole_D": 0.01, "symmetry_number": 6}, "SiCl3": {"spin": "doublet", "dipole_D": 0.59, "symmetry_number": 3}, "NbF4": {"spin": "doublet", "charges_e": ["Nb +1.03"], "dipole_D": 0.01, "symmetry_number": 4}, "SiCl3F": {"spin": "singlet", "reacting_bonds": ["Si–F 1.58 Å, order 1.18"], "charges_e": ["Si +0.42"], "dipole_D": 0.54, "symmetry_number": 3}}, "reaction_enthalpy_at_298_K_kJ_mol": {"ωB97M-V": -141.9, "PW6B95-D3(BJ)": -124.8, "PBE0-D3(BJ)": -115.3, "r²SCAN-D4": -88.1, "CCSD(T)": -133.1, "range": "53.8 kJ/mol, 45% of their mean size", "signs": "agree"}, "of_which_zero_point_kJ_mol": 0.9, "reaction_entropy_at_298_K_J_mol_K": 4.8, "ωB97M-V_reaction_free_energy_at_1_bar_kJ_mol": {"100 °C": -143.9, "200 °C": -144.6, "300 °C": -145.3, "400 °C": -146.1}, "paths": [{"whole_spin": "doublet", "tries": 304, "path": "The lowest found. A lower one may exist.", "stages": [{"saddle_between": "the reactants' complex and the products' complex, by descents in DFT", "imaginary_mode_cm-1": "123i", "enthalpy_over_the_free_reactants_at_298_K_kJ_mol": {"ωB97M-V": 6.5, "PW6B95-D3(BJ)": 0.9, "PBE0-D3(BJ)": 5.0, "r²SCAN-D4": 1.3, "range": "5.6 kJ/mol, of values near zero", "signs": "too near zero to tell"}, "of_which_zero_point_kJ_mol": 2.0, "entropy_at_298_K_J_mol_K": -169.8, "parting": ["Nb–F 1.96 Å, order 0.68"], "forming": ["Si–F 2.41 Å, order 0.17"], "other_bonds_between_the_two": ["Nb–Si 2.82 Å, order 0.42"], "charge_on_the_first_reactants_atoms_e": -0.14, "spin_on_them": 0.43, "structure_Å": "Nb 0.00 0.00 0.00; F -0.07 -0.75 1.70; F -0.73 1.56 0.71; F 1.64 -0.83 -0.26; F -1.33 -1.02 -0.74; F 0.13 0.84 -1.77; Cl 2.67 2.16 1.26; Si 1.83 2.06 -0.59; Cl 0.93 3.79 -1.06; Cl 3.19 1.52 -1.96"}], "lowest_complexes_found": [{"what": "the products' complex", "enthalpy_over_the_free_reactants_at_298_K_kJ_mol": {"ωB97M-V": -165.4, "PW6B95-D3(BJ)": -148.0, "PBE0-D3(BJ)": -132.6, "r²SCAN-D4": -107.7, "range": "57.7 kJ/mol, 42% of their mean size", "signs": "agree"}, "entropy_at_298_K_J_mol_K": -136.2, "parting": ["Nb–F 2.46 Å, order 0.11"], "forming": ["Si–F 1.62 Å, order 0.97"], "charge_on_the_first_reactants_atoms_e": -0.26, "spin_on_them": 1.0}, {"what": "the reactants' complex", "enthalpy_over_the_free_reactants_at_298_K_kJ_mol": {"ωB97M-V": -20.0, "PW6B95-D3(BJ)": -19.6, "PBE0-D3(BJ)": -14.6, "r²SCAN-D4": -18.1, "range": "5.4 kJ/mol, 30% of their mean size", "signs": "agree"}, "entropy_at_298_K_J_mol_K": -147.6, "parting": ["Nb–F 1.88 Å, order 0.85"], "forming": ["Si–F 2.84 Å, order 0.04"], "other_bonds_between_the_two": ["Nb–Cl 2.82 Å, order 0.33"], "charge_on_the_first_reactants_atoms_e": -0.15, "spin_on_them": 0.03}]}], "rates": {"°C": [100, 200, 300, 400], "log10_rate_constant_cm3_per_molecule_and_s": {"ωB97M-V": [-16.3, -16.1, -15.9, -15.7], "PW6B95-D3(BJ)": [-15.5, -15.4, -15.4, -15.3], "PBE0-D3(BJ)": [-16.1, -15.9, -15.7, -15.6], "r²SCAN-D4": [-15.6, -15.5, -15.4, -15.3], "range": [0.8, 0.7, 0.5, 0.4]}, "ωB97M-V_log10_chance_per_collision": [-6.7, -6.5, -6.4, -6.2], "ωB97M-V_limited_at_300_°C_by": "a saddle", "ωB97M-V_tunnelling_factor_at_the_highest_saddle": [1.0, 1.0, 1.0, 1.0]}, "run_times": ["search over shapes, conformers and spins, with the learned potential OrbMol-v2, 4 runs (4 to 6 atoms): 13 to 25 s each on 4 vCPUs (AMD EPYC).", "ωB97X-D3(BJ) relaxations and vibrations, and single points in four functionals, in PySCF, 2 runs (5 to 6 atoms): 98 to 133 s each on 8 vCPUs (AMD EPYC).", "ωB97X-D3(BJ) relaxations and vibrations, and single points in four functionals, in PySCF (4 atoms): 217 s on 4 vCPUs (AMD EPYC).", "ωB97X-D3(BJ) relaxations and vibrations, and single points in four functionals, in PySCF (5 atoms): 342 s on 16 vCPUs (AMD EPYC).", "search for a reaction's path, with the learned potential OrbMol-v2, 2 runs (10 atoms): 240 to 403 s each on 16 vCPUs (Intel Xeon).", "ωB97X-D3(BJ) saddle search and vibrations, and single points in four functionals, in PySCF (10 atoms): 3,976 s on 16 vCPUs (AMD EPYC).", "ωB97X-D3(BJ) relaxation of a complex, its vibrations, and single points in four functionals, in PySCF, 2 runs (10 atoms): 1,654 to 1,965 s each on 16 vCPUs (AMD EPYC).", "CCSD(T) in a triple-zeta basis, and MP2 in that and a quadruple-zeta one, in PySCF, 4 runs (4 to 6 atoms): 212 to 1,247 s each on 8 vCPUs (AMD EPYC)."]}